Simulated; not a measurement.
{"series": "Selective deposition: MoF₆ [molybdenum hexafluoride] on a layer of pyridine on each surface", "what_changes": "the surface", "about": "These values are gathered from the members' own records, and the series may have further members that aren't given here. A pair of members is compared in the methods that have both. The methods disagree on it if two put it in opposite orders, each by more than any stated margin, and it's otherwise too close to tell if one is within that margin. Signs are counted likewise. A percentage is null where the mean size is within the margin. Agreement between methods doesn't show that they're right.", "quantities": [{"quantity": "the whole precursor's adsorption energy on the full layer, in eV", "methods_and_checks": ["Plane-wave PAW DFT on slabs in the DFT code. Learned potentials proposed the structures, r²SCAN+rVV10 converged them, and any other method is a single point on those. Energies have no zero-point terms. Each member has the fastest of its searched reactions, by transition-state theory at 250 °C and 10 Pa, so the sort can change along the series. A product can fall back until its by-product leaves, or until a further step uses it up, which is assumed to take a second. An H atom that splits off an arriving molecule on a metal is assumed not to return. The layer is one packing in a small periodic cell, on an ideal slab, and a missing molecule repeats in every cell. A real layer has a range of gaps, and boundaries and dirt, and can spread aside to make room. A co-reactant can also change it, as by hydrolysing a silane's remaining ligands. So these numbers don't say whether a real film grows. No barrier in a layer has been checked against a measurement. Forty cases on layers were searched again, from another seed and with twice the effort. In r²SCAN+rVV10, 76 bound states moved by 0.06 eV on average (5% of the binding), and three were lower by 0.2 to 0.9 eV. 126 reactions' tops moved by 0.15 eV (13% of their mean distance from the gas's level): 12 were lower by 0.2 to 1.3 eV, and 14 higher by 0.2 to 1.0. So the fastest rate at 250 °C moved over a hundredfold on 17 of 75 faces. Both searches share their potentials and their rules for sites, and can miss the same path. These are calculated steps on ideal slabs, and no forecast of whether or where a film grows, even where the methods agree. A rule that we built on such steps called 22 of 50 published cases of selective deposition rightly (44%), where always saying “no selectivity” gets 25."], "members": [{"member": "bare Mo(110)", "note": "It's held by a transfer of charge, with no bond, and so this depends on its coverage.", "r²SCAN+rVV10": -2.41, "rev-vdW-DF2": -1.99, "optB88-vdW": -2.28}, {"member": "bare TiN(100)", "note": "It's held by a transfer of charge, with no bond, and so this depends on its coverage.", "r²SCAN+rVV10": -2.36, "rev-vdW-DF2": -1.89, "optB88-vdW": -2.17}, {"member": "bare W(110)", "note": "It's held by a transfer of charge, with no bond, and so this depends on its coverage.", "r²SCAN+rVV10": -2.16, "rev-vdW-DF2": -1.77, "optB88-vdW": -2.03}], "agreement": {"margin": 0.1, "all methods": {"on_each_member's_sign": {"agree": 3, "disagree": 0}, "on_each_pair's_order": {"agree": 2, "disagree": 0, "too_close_to_tell": 1}}, "rev-vdW-DF2 against r²SCAN+rVV10": {"on_each_member's_sign": {"agree": 3, "disagree": 0}, "on_each_pair's_order": {"agree": 2, "disagree": 0, "too_close_to_tell": 1}, "mean_difference": 0.427, "mean_absolute_difference_as_percent_of_the_mean_size": 18.5, "mean_absolute_difference_in_changes_between_members_as_percent_of_their_mean_size": 32.0}, "optB88-vdW against r²SCAN+rVV10": {"on_each_member's_sign": {"agree": 3, "disagree": 0}, "on_each_pair's_order": {"agree": 2, "disagree": 0, "too_close_to_tell": 1}, "mean_difference": 0.15, "mean_absolute_difference_as_percent_of_the_mean_size": 6.5, "mean_absolute_difference_in_changes_between_members_as_percent_of_their_mean_size": 24.0}}}, {"quantity": "the energy of the fastest reaction's top on the full layer, from the reactants, in eV", "methods_and_checks": ["Plane-wave PAW DFT on slabs in the DFT code. Learned potentials proposed the structures, r²SCAN+rVV10 converged them, and any other method is a single point on those. Energies have no zero-point terms. Each member has the fastest of its searched reactions, by transition-state theory at 250 °C and 10 Pa, so the sort can change along the series. A product can fall back until its by-product leaves, or until a further step uses it up, which is assumed to take a second. An H atom that splits off an arriving molecule on a metal is assumed not to return. The layer is one packing in a small periodic cell, on an ideal slab, and a missing molecule repeats in every cell. A real layer has a range of gaps, and boundaries and dirt, and can spread aside to make room. A co-reactant can also change it, as by hydrolysing a silane's remaining ligands. So these numbers don't say whether a real film grows. No barrier in a layer has been checked against a measurement. Forty cases on layers were searched again, from another seed and with twice the effort. In r²SCAN+rVV10, 76 bound states moved by 0.06 eV on average (5% of the binding), and three were lower by 0.2 to 0.9 eV. 126 reactions' tops moved by 0.15 eV (13% of their mean distance from the gas's level): 12 were lower by 0.2 to 1.3 eV, and 14 higher by 0.2 to 1.0. So the fastest rate at 250 °C moved over a hundredfold on 17 of 75 faces. Both searches share their potentials and their rules for sites, and can miss the same path. These are calculated steps on ideal slabs, and no forecast of whether or where a film grows, even where the methods agree. A rule that we built on such steps called 22 of 50 published cases of selective deposition rightly (44%), where always saying “no selectivity” gets 25."], "members": [{"member": "bare Mo(110)", "note": "MoF₆ → its products* (Mo–F parted). Its top is a constrained structure, and no saddle. Somewhere on its path inhibitors have moved across the face, with no barrier calculated for that.", "r²SCAN+rVV10": -1.6, "rev-vdW-DF2": -1.04, "optB88-vdW": -1.39}, {"member": "bare TiN(100)", "note": "MoF₆ → MoF₅* + F*. Its top is a constrained structure, and no saddle.", "r²SCAN+rVV10": -1.63, "rev-vdW-DF2": -0.74, "optB88-vdW": -1.15}, {"member": "bare W(110)", "note": "MoF₆ → MoF₅* + F*. Its top is a constrained structure, and no saddle. Somewhere on its path inhibitors have moved across the face, with no barrier calculated for that. Somewhere on its path other bonds changed too, or an inhibitor was pushed up.", "r²SCAN+rVV10": -0.8, "rev-vdW-DF2": -0.22, "optB88-vdW": -0.56}], "agreement": {"margin": 0.1, "all methods": {"on_each_member's_sign": {"agree": 3, "disagree": 0}, "on_each_pair's_order": {"agree": 2, "disagree": 0, "too_close_to_tell": 1}}, "rev-vdW-DF2 against r²SCAN+rVV10": {"on_each_member's_sign": {"agree": 3, "disagree": 0}, "on_each_pair's_order": {"agree": 2, "disagree": 0, "too_close_to_tell": 1}, "mean_difference": 0.677, "mean_absolute_difference_as_percent_of_the_mean_size": 50.4, "mean_absolute_difference_in_changes_between_members_as_percent_of_their_mean_size": 39.8}, "optB88-vdW against r²SCAN+rVV10": {"on_each_member's_sign": {"agree": 3, "disagree": 0}, "on_each_pair's_order": {"agree": 2, "disagree": 0, "too_close_to_tell": 1}, "mean_difference": 0.31, "mean_absolute_difference_as_percent_of_the_mean_size": 23.1, "mean_absolute_difference_in_changes_between_members_as_percent_of_their_mean_size": 32.5}}}, {"quantity": "the whole precursor's adsorption energy on the layer with one molecule missing, in eV", "methods_and_checks": ["Plane-wave PAW DFT on slabs in the DFT code. Learned potentials proposed the structures, r²SCAN+rVV10 converged them, and any other method is a single point on those. Energies have no zero-point terms. Each member has the fastest of its searched reactions, by transition-state theory at 250 °C and 10 Pa, so the sort can change along the series. A product can fall back until its by-product leaves, or until a further step uses it up, which is assumed to take a second. An H atom that splits off an arriving molecule on a metal is assumed not to return. The layer is one packing in a small periodic cell, on an ideal slab, and a missing molecule repeats in every cell. A real layer has a range of gaps, and boundaries and dirt, and can spread aside to make room. A co-reactant can also change it, as by hydrolysing a silane's remaining ligands. So these numbers don't say whether a real film grows. No barrier in a layer has been checked against a measurement. Forty cases on layers were searched again, from another seed and with twice the effort. In r²SCAN+rVV10, 76 bound states moved by 0.06 eV on average (5% of the binding), and three were lower by 0.2 to 0.9 eV. 126 reactions' tops moved by 0.15 eV (13% of their mean distance from the gas's level): 12 were lower by 0.2 to 1.3 eV, and 14 higher by 0.2 to 1.0. So the fastest rate at 250 °C moved over a hundredfold on 17 of 75 faces. Both searches share their potentials and their rules for sites, and can miss the same path. These are calculated steps on ideal slabs, and no forecast of whether or where a film grows, even where the methods agree. A rule that we built on such steps called 22 of 50 published cases of selective deposition rightly (44%), where always saying “no selectivity” gets 25."], "members": [{"member": "bare Mo(110)", "r²SCAN+rVV10": -3.09, "rev-vdW-DF2": -2.18, "optB88-vdW": -2.53}, {"member": "bare TiN(100)", "note": "It's held by a transfer of charge, with no bond, and so this depends on its coverage.", "r²SCAN+rVV10": -2.31, "rev-vdW-DF2": -1.85, "optB88-vdW": -2.12}, {"member": "bare W(110)", "note": "It's held by a transfer of charge, with no bond, and so this depends on its coverage. ", "r²SCAN+rVV10": -1.97, "rev-vdW-DF2": -1.6, "optB88-vdW": -1.87}], "agreement": {"margin": 0.1, "all methods": {"on_each_member's_sign": {"agree": 3, "disagree": 0}, "on_each_pair's_order": {"agree": 3, "disagree": 0}}, "rev-vdW-DF2 against r²SCAN+rVV10": {"on_each_member's_sign": {"agree": 3, "disagree": 0}, "on_each_pair's_order": {"agree": 3, "disagree": 0}, "mean_difference": 0.58, "mean_absolute_difference_as_percent_of_the_mean_size": 23.6, "mean_absolute_difference_in_changes_between_members_as_percent_of_their_mean_size": 48.2}, "optB88-vdW against r²SCAN+rVV10": {"on_each_member's_sign": {"agree": 3, "disagree": 0}, "on_each_pair's_order": {"agree": 3, "disagree": 0}, "mean_difference": 0.283, "mean_absolute_difference_as_percent_of_the_mean_size": 11.5, "mean_absolute_difference_in_changes_between_members_as_percent_of_their_mean_size": 41.1}}}, {"quantity": "the energy of the fastest reaction's top on the layer with one molecule missing, from the reactants, in eV", "methods_and_checks": ["Plane-wave PAW DFT on slabs in the DFT code. Learned potentials proposed the structures, r²SCAN+rVV10 converged them, and any other method is a single point on those. Energies have no zero-point terms. Each member has the fastest of its searched reactions, by transition-state theory at 250 °C and 10 Pa, so the sort can change along the series. A product can fall back until its by-product leaves, or until a further step uses it up, which is assumed to take a second. An H atom that splits off an arriving molecule on a metal is assumed not to return. The layer is one packing in a small periodic cell, on an ideal slab, and a missing molecule repeats in every cell. A real layer has a range of gaps, and boundaries and dirt, and can spread aside to make room. A co-reactant can also change it, as by hydrolysing a silane's remaining ligands. So these numbers don't say whether a real film grows. No barrier in a layer has been checked against a measurement. Forty cases on layers were searched again, from another seed and with twice the effort. In r²SCAN+rVV10, 76 bound states moved by 0.06 eV on average (5% of the binding), and three were lower by 0.2 to 0.9 eV. 126 reactions' tops moved by 0.15 eV (13% of their mean distance from the gas's level): 12 were lower by 0.2 to 1.3 eV, and 14 higher by 0.2 to 1.0. So the fastest rate at 250 °C moved over a hundredfold on 17 of 75 faces. Both searches share their potentials and their rules for sites, and can miss the same path. These are calculated steps on ideal slabs, and no forecast of whether or where a film grows, even where the methods agree. A rule that we built on such steps called 22 of 50 published cases of selective deposition rightly (44%), where always saying “no selectivity” gets 25."], "members": [{"member": "bare Mo(110)", "note": "MoF₆ → its products* (Mo–F parted). Somewhere on its path inhibitors have moved across the face, with no barrier calculated for that.", "r²SCAN+rVV10": -3.14, "rev-vdW-DF2": -2.29, "optB88-vdW": -2.66}, {"member": "bare TiN(100)", "note": "MoF₆ → MoF₅* + F*. Its top is a constrained structure, and no saddle.", "r²SCAN+rVV10": -1.67, "rev-vdW-DF2": -1.15, "optB88-vdW": -1.48}, {"member": "bare W(110)", "note": "MoF₆ → MoF₅* + F*. Its top is a constrained structure, and no saddle. Somewhere on its path inhibitors have moved across the face, with no barrier calculated for that.", "r²SCAN+rVV10": -2.12, "rev-vdW-DF2": -1.57, "optB88-vdW": -1.91}], "agreement": {"margin": 0.1, "all methods": {"on_each_member's_sign": {"agree": 3, "disagree": 0}, "on_each_pair's_order": {"agree": 3, "disagree": 0}}, "rev-vdW-DF2 against r²SCAN+rVV10": {"on_each_member's_sign": {"agree": 3, "disagree": 0}, "on_each_pair's_order": {"agree": 3, "disagree": 0}, "mean_difference": 0.64, "mean_absolute_difference_as_percent_of_the_mean_size": 27.7, "mean_absolute_difference_in_changes_between_members_as_percent_of_their_mean_size": 22.4}, "optB88-vdW against r²SCAN+rVV10": {"on_each_member's_sign": {"agree": 3, "disagree": 0}, "on_each_pair's_order": {"agree": 3, "disagree": 0}, "mean_difference": 0.293, "mean_absolute_difference_as_percent_of_the_mean_size": 12.7, "mean_absolute_difference_in_changes_between_members_as_percent_of_their_mean_size": 19.7}}}]}